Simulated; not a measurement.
{"material": "P6₂22 NbSi₂(10-10) on P-43m Cu₃VSe₄(110)", "family": "metals on semiconductors and insulators", "design": {"substrate": "Cu3VSe4", "film": "NbSi2", "fit": 1}, "method": "One abrupt interface between two stoichiometric slabs in vacuum, at 0 K, with the film strained to the substrate. Indices are on the axes of each space group's standard setting. Each crystal was relaxed beforehand in r²SCAN+rVV10 in VASP. The learned potential PET-MAD ranked its faces and endings, and with D3 chose the arrangement, and but for magnetic metals and some other magnets set the film's thinning and inner displacements and each slab's far face, which DFT holds as they are. r²SCAN+rVV10 in our DFT code (PAW, 480 eV, dipole correction) relaxed up to 6 Å on each side of the interface, and the same atoms of each slab alone, for up to three pairs of endings. The values are those of the pair with the highest work of separation less the cost of its two cuts, which is the potential's less what the bare slabs gain in DFT. Band edges are those of the unstrained bulk crystals in HSE06, plus any spin–orbit shift from r²SCAN in VASP, lined up by the atoms' potentials in each slab's middle, and followed to the interface along any field there.", "check_against_measurements": {"summary": "The barriers were compared with published measurements on 249 pairs, whatever face was measured and with a pair's two barriers related by its measured gap, and were 0.45 eV off for electrons and 0.53 for holes (root mean square), with the largest misses on wide gaps. Their differences between two substrates under one metal beat predicting none, though for electrons only narrowly without the gaps of over 5 eV, but those between two metals on one substrate didn't: they were 0.44 eV off against 0.38, though 70% of those measured at 0.2 eV or more had the right sign. The works were compared with those of 62 pairs, mostly from liquid drops on ceramics or glass and then raised by 28% (the median by which the solid metals' calculated surface energies exceed their liquids' measured surface tensions), and were 0.76 J/m² too high on average, most of all on nitrides, SiC and diamond, and their differences were worse than predicting none (1.04 against 0.54 J/m²). The dipole is unchecked. Where two metals' barriers were calculated to differ by 0.65 eV or more, the measured difference was typically a third of that, so a ranking of metals is the calculation's, and may not hold in real contacts. The 25 electron barriers that were calculated at 0.6 eV or less, with 1.5 eV or more for holes, were 0.5 eV too low on average. About a fifth of the library was added after this comparison: most of its magnets, ordered alloys and semimetals, every crystal of over 24 atoms, and those with Pr, Nd or a noble gas. Eleven electron barriers with those metals, seven of them Cr's, were then 0.77 eV off, or 0.43 without Cr on BN, which was 2.2 eV too low. Three more were stopped unfinished.", "properties": {"electron barrier": {"bar": "missed, with an error in a change of substrate of 0.63 eV, against a bar of 0.40 and 1.31 for predicting no change", "least_change_taken_as_resolved": "0.65 eV"}, "hole barrier": {"bar": "missed, with an error in a change of substrate of 0.80 eV, against a bar of 0.40 and 1.71 for predicting no change", "least_change_taken_as_resolved": "0.8 eV"}}, "failed": {"a barrier's change between two metals on one substrate": "an error of 0.44 eV, against a bar of 0.40 and 0.38 for predicting no change", "work of separation": "an error in a change of 1.04 J/m², against a bar of 0.45 and 0.54 for predicting no change"}}, "known_limit": "Against measurements of liquid metals on crystals with a gap, this method's works of separation did worse than predicting no change. They are those of ideal, clean faces, and can be many times the measured ones, above all on diamond, SiC and nitrides.", "warnings": ["Nothing tests how far the two crystals would react in time, or whether this interface could be grown. Other faces, endings or oxygen contents can give very different values."], "caution": "Some of these results are doubtful; see the notes after them.", "substrate": {"formula": "Cu3VSe4", "space_group": "P-43m", "lattice_lengths_A": [5.546, 5.546, 5.546], "face": "(110)", "cells_in_the_ending": 1, "outer_planes_before_relaxing": "CuSe, CuVSe₂ at 2.0 Å (the cut goes through a plane of Cu₂Se₂, and leaves it partly filled, with CuSe)", "on_the_relaxed_bare_face": "each element's outermost atom lies at a depth of 0.0 Å for Se, 0.3 Å for Cu and 1.9 Å for V", "hse06_gap_eV": 1.7, "r2scan_rvv10_gap_without_spin_orbit_coupling_eV": 0.99, "spin_orbit_coupling_included": true, "bare_ionisation_energy_eV": 5.44, "bare_electron_affinity_eV": 3.75}, "film": {"formula": "NbSi2", "space_group": "P6_222", "lattice_lengths_A": [4.785, 4.785, 6.576], "face": "(10-10)", "cells_in_the_ending": 1, "outer_planes_before_relaxing": "Nb, Si₂ at 0.7 Å, Si at 1.3 Å, Nb₂ at 2.1 Å", "on_the_relaxed_bare_face": "each element's outermost atom lies at a depth of 0.0 Å for Nb and 0.5 Å for Si", "note": "The lattice lengths are the unstrained crystal's, and the bare levels the strained film's.", "bare_work_function_eV": 3.63}, "fit": "4 cells of NbSi₂(10-10) on 3 of Cu₃VSe₄(110), with [1-210] along [1-11], in 130.5 Å² and 252 atoms; the film is strained by +3.3% and +0.4% in the plane and −0.6% along its normal", "values": {"electron_barrier_eV": 0.77, "hole_barrier_eV": 0.93, "work_of_separation_J_per_m2": 1.66, "shortest_distance_across_A": 2.2, "interface_dipole_eV": -0.88}, "standard_errors": {}, "definitions": {"electron_barrier_eV": "The substrate's conduction edge less the Fermi level.", "hole_barrier_eV": "The Fermi level less the substrate's valence edge.", "work_of_separation_J_per_m2": "The energy to part the interface into two relaxed slabs, with the film still strained.", "shortest_distance_across_A": "The shortest distance between an atom of the substrate and one of the film.", "interface_dipole_eV": "How far joining raises the film's levels against the substrate's, from where a common vacuum level puts them."}, "search": ["the learned potential PET-MAD, with D3's dispersion, relaxed 48 placings of 3 pairs of endings, and has a work of separation of 1.99 J/m² for this one", "Cu₃VSe₄ ends, before relaxing and in one cell of its face, in CuSe, CuVSe₂ at 2.0 Å (the cut goes through a plane of Cu₂Se₂, and leaves it partly filled, with CuSe)", "NbSi₂ ends, before relaxing and in one cell of its face, in Nb, Si₂ at 0.7 Å, Si at 1.3 Å, Nb₂ at 2.1 Å", "NbSi₂ is chiral, and the search may have laid it in either hand"], "other_endings": ["in the same DFT with NbSi₂ ending in Si₂, Si at 0.7 Å, Nb₂ at 1.4 Å, Si at 2.2 Å, which ranks 0.70 J/m² behind: electron barrier 0.66 eV, hole barrier 1.04 eV, dipole −0.03 eV and work of separation 0.95 J/m², with a bare work function of 4.38 eV for NbSi₂ and Si–Cu nearest across (its joined cell's furthest atom, of Cu, moved 2.24 Å; less sure, for a rearranged joined cell, a rearranged bare slab and the start of a reaction or of mixing)", "in the same DFT with NbSi₂ ending in Si₂, Nb at 0.7 Å, Si₂ at 1.3 Å, Si at 2.0 Å, which ranks 0.78 J/m² behind: electron barrier 0.81 eV, hole barrier 0.89 eV, dipole +0.13 eV and work of separation 1.13 J/m², with a bare work function of 4.68 eV for NbSi₂ and Si–Cu nearest across (its joined cell's furthest atom, of Si, moved 1.73 Å; less sure, for a rearranged joined cell and a rearranged bare slab)"], "bonding": "shortest distance across 2.20 Å (Si–Cu, the film's atom first); contacts within 1.17 times their covalent radii and 0.7 Å of both atoms' shortest: Si–Cu 6.9 per nm² at 2.20–2.73 Å, Si–V 1.5 per nm² at 2.61–2.67 Å, Nb–Se 7.7 per nm² at 2.62–3.03 Å, Nb–V 0.8 per nm² at 2.64 Å, Si–Se 0.8 per nm² at 2.67 Å, Nb–Cu 4.6 per nm² at 2.70–2.98 Å", "structure": {"cell_A": [[5.546, 7.844, 0.0], [-11.093, 7.844, 0.0], [0.0, 0.0, 48.0]], "symbols": "Cu Se Cu V Se Se Se Cu Cu Se Cu V Se Se Se Cu Cu Se Cu V Se Se Se Cu Cu Se Cu V Se Se Se Cu Cu Se Cu V Se Se Se Cu Cu Se Cu V Se Se Se Cu Cu Se Cu V Se Se Se Cu Cu Se Cu V Se Se Se Cu Cu Se Cu V Se Se Se Cu Cu Se Cu V Se Se Se Cu Cu Se Cu V Se Se Se Cu Cu Se Cu V Se Se Se Cu Cu Se Cu V Se Se Se Cu Cu Se Cu V Se Se Se Cu Cu Se Cu V Se Se Se Cu Cu Se Cu V Se Se Se Cu Cu Se Cu V Se Se Se Cu Cu Se Cu V Se Se Se Cu Si Si Si Nb Nb Si Si Si Nb Si Si Si Nb Nb Si Si Si Nb Si Si Si Nb Nb Si Si Si Nb Si Si Si Nb Nb Si Si Si Nb Si Si Si Nb Nb Si Si Si Nb Si Si Si Nb Nb Si Si Si Nb Si Si Si Nb Nb Si Si Si Nb Si Si Si Nb Nb Si Si Si Nb Si Si Si Nb Nb Si Si Si Nb Si Si Si Nb Nb Si Si Si Nb Si Si Si Nb Nb Si Si Si Nb Si Si Si Nb Nb Si Si Si Nb", "substrate_atoms": 144, "positions_from_the_learned_potential_A": [[-2.46, 9.85, 6.97], [-1.44, 7.86, 6.51], [-5.55, 7.84, 8.42], [-2.79, 7.82, 8.45], [-4.17, 9.82, 8.5], [-4.08, 13.8, 8.37], [-1.42, 7.82, 10.36], [-2.81, 13.72, 10.39], [-2.75, 9.8, 10.42], [-1.42, 11.77, 10.45], [-5.55, 11.77, 12.37], [-2.77, 11.77, 12.37], [-4.13, 13.69, 12.37], [-4.13, 9.85, 12.37], [-1.42, 11.77, 14.29], [-2.77, 9.8, 14.33], [-2.77, 13.73, 14.33], [-1.42, 7.84, 14.37], [-5.55, 7.84, 16.29], [-2.77, 7.84, 16.29], [-4.13, 9.76, 16.29], [-4.13, 13.77, 16.29], [-1.42, 7.84, 18.21], [-2.77, 13.73, 18.25], [-2.77, 9.8, 18.25], [-1.42, 11.77, 18.29], [-5.55, 11.77, 20.21], [-2.77, 11.77, 20.21], [-4.13, 13.69, 20.21], [-4.13, 9.85, 20.21], [-1.42, 11.77, 22.13], [-2.77, 9.8, 22.17], [-2.77, 13.73, 22.17], [-1.42, 7.84, 22.21], [-5.55, 7.84, 24.13], [-2.77, 7.84, 24.13], [-4.13, 9.76, 24.13], [-4.13, 13.77, 24.13], [-1.41, 7.82, 26.06], [-8.07, 5.79, 25.82], [-2.72, 9.81, 26.09], [-1.21, 11.64, 26.12], [-5.45, 11.56, 28.5], [-2.85, 12.03, 27.75], [-4.6, 13.6, 27.39], [-3.66, 9.86, 28.31], [-7.2, 5.83, 28.99], [-4.09, 14.07, 29.67], [-8.0, 9.85, 6.97], [-6.98, 7.86, 6.51], [5.54, 7.84, 8.42], [-8.33, 7.82, 8.45], [1.38, 1.98, 8.5], [1.46, 5.95, 8.37], [-6.97, 7.82, 10.36], [2.73, 5.87, 10.39], [-8.3, 9.8, 10.42], [-6.96, 11.77, 10.45], [0.0, 3.92, 12.37], [2.77, 3.92, 12.37], [1.42, 5.84, 12.37], [1.42, 2.0, 12.37], [-6.96, 11.77, 14.29], [-8.32, 9.8, 14.33], [2.77, 5.88, 14.33], [-6.96, 7.84, 14.37], [0.0, 0.0, 16.29], [-8.32, 7.84, 16.29], [-9.68, 9.76, 16.29], [1.42, 5.92, 16.29], [-6.96, 7.84, 18.21], [2.77, 5.88, 18.25], [-8.32, 9.8, 18.25], [-6.96, 11.77, 18.29], [0.0, 3.92, 20.21], [2.77, 3.92, 20.21], [1.42, 5.84, 20.21], [1.42, 2.0, 20.21], [-6.96, 11.77, 22.13], [-8.32, 9.8, 22.17], [2.77, 5.88, 22.17], [-6.96, 7.84, 22.21], [0.0, 0.0, 24.13], [-8.32, 7.84, 24.13], [-9.68, 9.76, 24.13], [1.42, 5.92, 24.13], [-6.98, 7.86, 26.06], [2.9, 5.67, 26.01], [-8.59, 9.69, 26.24], [-6.99, 11.44, 26.34], [0.32, 4.39, 27.63], [-8.31, 11.4, 28.3], [2.23, 5.94, 28.3], [0.9, 2.11, 28.16], [-6.87, 9.71, 29.46], [-6.82, 13.3, 29.61], [-2.46, 2.01, 6.97], [4.11, 7.86, 6.51], [-0.0, 7.84, 8.42], [2.76, 7.82, 8.45], [1.38, 9.82, 8.5], [-4.08, 5.95, 8.37], [4.13, 7.82, 10.36], [-2.81, 5.87, 10.39], [-2.75, 1.95, 10.42], [-1.42, 3.93, 10.45], [-5.55, 3.92, 12.37], [-2.77, 3.92, 12.37], [-4.13, 5.84, 12.37], [1.42, 9.85, 12.37], [-1.42, 3.92, 14.29], [-2.77, 1.96, 14.33], [-2.77, 5.88, 14.33], [4.13, 7.84, 14.37], [0.0, 7.84, 16.29], [2.77, 7.84, 16.29], [1.42, 9.76, 16.29], [-4.13, 5.92, 16.29], [4.13, 7.84, 18.21], [-2.77, 5.88, 18.25], [-2.77, 1.96, 18.25], [-1.42, 3.92, 18.29], [-5.55, 3.92, 20.21], [-2.77, 3.92, 20.21], [-4.13, 5.84, 20.21], [1.42, 9.85, 20.21], [-1.42, 3.92, 22.13], [-2.77, 1.96, 22.17], [-2.77, 5.88, 22.17], [4.13, 7.84, 22.21], [0.0, 7.84, 24.13], [2.77, 7.84, 24.13], [1.42, 9.76, 24.13], [-4.13, 5.92, 24.13], [4.13, 7.79, 26.03], [-2.69, 5.82, 26.01], [2.77, 9.78, 26.18], [-1.36, 3.9, 26.04], [-0.16, 11.29, 28.5], [-2.55, 3.96, 28.15], [-4.31, 5.5, 27.69], [1.85, 9.68, 28.39], [-1.05, 5.75, 29.26], [-3.58, 5.65, 29.86], [-5.21, 11.52, 41.47], [-0.35, 11.35, 41.49], [-2.78, 11.44, 41.11], [-3.95, 13.7, 40.44], [-1.61, 9.19, 40.44], [-6.93, 5.56, 39.8], [-0.16, 11.14, 38.99], [-5.39, 11.75, 38.99], [-2.78, 11.44, 38.39], [-3.88, 13.77, 37.74], [-1.67, 9.13, 37.74], [-4.16, 9.49, 37.13], [-5.31, 11.77, 36.37], [-0.24, 11.12, 36.37], [-2.78, 11.45, 35.62], [-1.59, 9.2, 34.96], [-3.96, 13.69, 34.98], [-6.92, 5.57, 34.37], [-5.28, 11.82, 33.66], [-0.27, 11.08, 33.67], [-2.76, 11.46, 33.07], [-3.92, 13.72, 32.33], [-1.63, 9.17, 32.3], [-6.88, 5.52, 31.62], [-0.25, 11.06, 30.9], [-5.27, 11.88, 30.92], [-2.72, 11.5, 30.28], [0.34, 7.6, 41.47], [5.2, 7.43, 41.49], [2.77, 7.52, 41.11], [1.59, 9.77, 40.44], [-7.15, 13.11, 40.44], [-1.39, 1.64, 39.8], [-5.71, 15.07, 38.99], [0.15, 7.83, 38.99], [2.77, 7.52, 38.39], [1.67, 9.85, 37.74], [-7.22, 13.05, 37.74], [1.38, 5.56, 37.13], [0.23, 7.85, 36.37], [-5.78, 15.04, 36.37], [2.77, 7.53, 35.61], [-7.13, 13.13, 34.97], [1.58, 9.76, 34.97], [-1.38, 1.64, 34.31], [0.25, 7.89, 33.68], [-5.82, 15.0, 33.65], [2.77, 7.52, 33.01], [1.61, 9.81, 32.33], [-7.18, 13.08, 32.31], [-1.38, 1.63, 31.42], [-5.9, 15.05, 30.96], [0.28, 7.89, 31.06], [2.65, 7.63, 30.24], [-7.98, 7.6, 41.47], [-3.12, 7.43, 41.49], [-5.55, 7.52, 41.11], [-6.73, 9.77, 40.44], [-4.38, 5.26, 40.44], [-4.16, 9.48, 39.8], [-2.93, 7.22, 38.99], [-8.16, 7.83, 38.99], [-5.55, 7.52, 38.39], [-6.65, 9.85, 37.74], [-4.44, 5.2, 37.74], [-6.94, 5.56, 37.13], [-8.09, 7.85, 36.37], [-3.01, 7.2, 36.37], [-5.54, 7.53, 35.62], [-4.35, 5.27, 34.97], [-6.74, 9.77, 34.97], [-4.18, 9.49, 34.33], [-8.07, 7.91, 33.69], [-3.01, 7.12, 33.72], [-5.55, 7.52, 33.04], [-6.7, 9.8, 32.22], [-4.39, 5.19, 32.33], [-4.17, 9.6, 31.51], [-3.26, 7.39, 31.27], [-8.09, 7.75, 31.16], [-5.67, 7.53, 30.33], [-2.43, 3.68, 41.47], [2.43, 3.51, 41.49], [-0.01, 3.6, 41.11], [-1.18, 5.85, 40.44], [-9.93, 9.19, 40.44], [1.38, 5.56, 39.8], [-8.48, 11.14, 38.99], [-2.62, 3.91, 38.99], [-0.0, 3.6, 38.39], [-1.11, 5.92, 37.74], [-9.99, 9.13, 37.74], [-1.39, 1.64, 37.13], [-2.54, 3.93, 36.37], [-8.56, 11.12, 36.37], [-0.0, 3.59, 35.6], [-9.9, 9.21, 34.95], [-1.18, 5.82, 34.95], [1.38, 5.56, 34.33], [-2.49, 3.96, 33.64], [-8.58, 11.07, 33.66], [-0.0, 3.62, 33.01], [-1.18, 5.84, 32.16], [-9.96, 9.2, 32.28], [1.41, 5.59, 31.5], [-8.58, 11.27, 30.91], [-2.56, 3.71, 30.8], [0.02, 3.57, 30.26]], "relaxed_positions_A": [[-2.46, 9.85, 6.97], [-1.44, 7.86, 6.51], [-5.55, 7.84, 8.42], [-2.79, 7.82, 8.45], [-4.17, 9.82, 8.5], [-4.08, 13.8, 8.37], [-1.42, 7.82, 10.36], [-2.81, 13.72, 10.39], [-2.75, 9.8, 10.42], [-1.42, 11.77, 10.45], [-5.55, 11.77, 12.37], [-2.77, 11.77, 12.37], [-4.13, 13.69, 12.37], [-4.13, 9.85, 12.37], [-1.42, 11.77, 14.29], [-2.77, 9.8, 14.33], [-2.77, 13.73, 14.33], [-1.42, 7.84, 14.37], [-5.55, 7.84, 16.29], [-2.77, 7.84, 16.29], [-4.13, 9.76, 16.29], [-4.13, 13.77, 16.29], [-1.42, 7.84, 18.21], [-2.77, 13.73, 18.25], [-2.77, 9.8, 18.25], [-1.42, 11.77, 18.29], [-5.55, 11.77, 20.21], [-2.77, 11.77, 20.21], [-4.13, 13.69, 20.21], [-4.13, 9.85, 20.21], [-1.42, 11.77, 22.13], [-2.77, 9.8, 22.17], [-2.77, 13.73, 22.17], [-1.42, 7.84, 22.21], [-5.55, 7.84, 24.13], [-2.77, 7.84, 24.13], [-4.13, 9.76, 24.13], [-4.13, 13.77, 24.13], [-1.42, 7.82, 26.05], [-8.0, 5.78, 25.76], [-2.7, 9.81, 26.07], [-1.17, 11.64, 26.16], [-5.42, 11.53, 28.46], [-2.88, 12.03, 27.73], [-4.63, 13.57, 27.33], [-3.64, 9.85, 28.34], [-7.32, 5.87, 29.05], [-4.18, 14.0, 29.63], [-8.0, 9.85, 6.97], [-6.98, 7.86, 6.51], [5.54, 7.84, 8.42], [-8.33, 7.82, 8.45], [1.38, 1.98, 8.5], [1.46, 5.95, 8.37], [-6.97, 7.82, 10.36], [2.73, 5.87, 10.39], [-8.3, 9.8, 10.42], [-6.96, 11.77, 10.45], [0.0, 3.92, 12.37], [2.77, 3.92, 12.37], [1.42, 5.84, 12.37], [1.42, 2.0, 12.37], [-6.96, 11.77, 14.29], [-8.32, 9.8, 14.33], [2.77, 5.88, 14.33], [-6.96, 7.84, 14.37], [0.0, 0.0, 16.29], [-8.32, 7.84, 16.29], [-9.68, 9.76, 16.29], [1.42, 5.92, 16.29], [-6.96, 7.84, 18.21], [2.77, 5.88, 18.25], [-8.32, 9.8, 18.25], [-6.96, 11.77, 18.29], [0.0, 3.92, 20.21], [2.77, 3.92, 20.21], [1.42, 5.84, 20.21], [1.42, 2.0, 20.21], [-6.96, 11.77, 22.13], [-8.32, 9.8, 22.17], [2.77, 5.88, 22.17], [-6.96, 7.84, 22.21], [0.0, 0.0, 24.13], [-8.32, 7.84, 24.13], [-9.68, 9.76, 24.13], [1.42, 5.92, 24.13], [-6.98, 7.87, 26.06], [2.88, 5.72, 26.04], [-8.58, 9.7, 26.21], [-7.01, 11.47, 26.31], [0.28, 4.28, 27.62], [-8.3, 11.37, 28.3], [2.23, 5.91, 28.38], [0.9, 2.06, 28.16], [-6.81, 9.74, 29.43], [-6.78, 13.31, 29.58], [-2.46, 2.01, 6.97], [4.11, 7.86, 6.51], [-0.0, 7.84, 8.42], [2.76, 7.82, 8.45], [1.38, 9.82, 8.5], [-4.08, 5.95, 8.37], [4.13, 7.82, 10.36], [-2.81, 5.87, 10.39], [-2.75, 1.95, 10.42], [-1.42, 3.93, 10.45], [-5.55, 3.92, 12.37], [-2.77, 3.92, 12.37], [-4.13, 5.84, 12.37], [1.42, 9.85, 12.37], [-1.42, 3.92, 14.29], [-2.77, 1.96, 14.33], [-2.77, 5.88, 14.33], [4.13, 7.84, 14.37], [0.0, 7.84, 16.29], [2.77, 7.84, 16.29], [1.42, 9.76, 16.29], [-4.13, 5.92, 16.29], [4.13, 7.84, 18.21], [-2.77, 5.88, 18.25], [-2.77, 1.96, 18.25], [-1.42, 3.92, 18.29], [-5.55, 3.92, 20.21], [-2.77, 3.92, 20.21], [-4.13, 5.84, 20.21], [1.42, 9.85, 20.21], [-1.42, 3.92, 22.13], [-2.77, 1.96, 22.17], [-2.77, 5.88, 22.17], [4.13, 7.84, 22.21], [0.0, 7.84, 24.13], [2.77, 7.84, 24.13], [1.42, 9.76, 24.13], [-4.13, 5.92, 24.13], [4.12, 7.81, 26.03], [-2.78, 5.85, 26.05], [2.77, 9.79, 26.19], [-1.42, 3.92, 26.01], [-0.16, 11.33, 28.51], [-2.59, 3.98, 28.14], [-4.35, 5.58, 27.82], [1.83, 9.71, 28.42], [-1.0, 5.72, 29.16], [-3.37, 5.77, 29.88], [-5.19, 11.52, 41.52], [-0.33, 11.35, 41.53], [-2.76, 11.44, 41.16], [-3.93, 13.69, 40.49], [-1.59, 9.18, 40.49], [-6.92, 5.56, 39.85], [-0.14, 11.14, 39.04], [-5.37, 11.75, 39.04], [-2.76, 11.44, 38.43], [-3.86, 13.77, 37.79], [-1.65, 9.12, 37.79], [-4.14, 9.48, 37.18], [-5.29, 11.77, 36.41], [-0.22, 11.12, 36.41], [-2.76, 11.44, 35.69], [-1.58, 9.19, 34.99], [-3.95, 13.69, 35.02], [-6.92, 5.57, 34.41], [-5.27, 11.82, 33.7], [-0.25, 11.1, 33.7], [-2.76, 11.46, 33.11], [-3.89, 13.72, 32.34], [-1.61, 9.19, 32.31], [-6.86, 5.53, 31.66], [-0.27, 11.07, 30.92], [-5.28, 11.92, 30.93], [-2.71, 11.5, 30.32], [0.36, 7.6, 41.52], [5.22, 7.43, 41.53], [2.79, 7.52, 41.16], [1.61, 9.77, 40.49], [-7.13, 13.11, 40.49], [-1.37, 1.64, 39.85], [-5.69, 15.06, 39.04], [0.17, 7.83, 39.04], [2.79, 7.52, 38.43], [1.69, 9.84, 37.79], [-7.2, 13.05, 37.79], [1.4, 5.56, 37.18], [0.25, 7.85, 36.41], [-5.76, 15.04, 36.41], [2.79, 7.53, 35.68], [-7.12, 13.12, 35.01], [1.6, 9.76, 35.0], [-1.37, 1.63, 34.32], [0.29, 7.88, 33.69], [-5.8, 15.0, 33.69], [2.78, 7.52, 33.06], [1.65, 9.81, 32.33], [-7.17, 13.07, 32.33], [-1.36, 1.63, 31.48], [-5.94, 15.03, 30.98], [0.26, 7.93, 31.04], [2.64, 7.63, 30.31], [-7.96, 7.6, 41.52], [-3.1, 7.43, 41.53], [-5.53, 7.52, 41.16], [-6.71, 9.77, 40.49], [-4.36, 5.26, 40.49], [-4.14, 9.48, 39.85], [-2.91, 7.22, 39.04], [-8.15, 7.83, 39.04], [-5.53, 7.52, 38.43], [-6.63, 9.84, 37.79], [-4.42, 5.2, 37.79], [-6.92, 5.56, 37.18], [-8.07, 7.85, 36.41], [-2.99, 7.19, 36.41], [-5.52, 7.53, 35.7], [-4.34, 5.26, 35.0], [-6.72, 9.77, 35.0], [-4.16, 9.49, 34.35], [-8.04, 7.9, 33.73], [-2.99, 7.11, 33.74], [-5.53, 7.52, 33.07], [-6.69, 9.78, 32.21], [-4.37, 5.19, 32.32], [-4.15, 9.62, 31.57], [-3.22, 7.46, 31.28], [-8.05, 7.69, 31.16], [-5.61, 7.55, 30.36], [-2.41, 3.68, 41.52], [2.45, 3.51, 41.53], [0.01, 3.6, 41.16], [-1.16, 5.85, 40.49], [-9.91, 9.18, 40.49], [1.4, 5.56, 39.85], [-8.46, 11.14, 39.04], [-2.6, 3.91, 39.04], [0.02, 3.6, 38.43], [-1.09, 5.92, 37.79], [-9.97, 9.12, 37.79], [-1.37, 1.64, 37.18], [-2.52, 3.92, 36.41], [-8.54, 11.12, 36.41], [0.02, 3.6, 35.66], [-9.89, 9.19, 34.98], [-1.16, 5.84, 34.97], [1.4, 5.56, 34.35], [-2.46, 3.95, 33.66], [-8.57, 11.07, 33.68], [0.02, 3.62, 33.04], [-1.18, 5.83, 32.18], [-9.91, 9.18, 32.29], [1.41, 5.59, 31.55], [-8.53, 11.26, 30.9], [-2.51, 3.75, 30.81], [0.07, 3.55, 30.28]], "largest_force_eV_per_A": 0.072}, "notes_on_the_results": {"warnings": ["Cu₃VSe₄'s bare levels, and so the dipole, are those of its partly filled plane, and may be far from a real surface's. So may the line-up, where the crystals hardly bond.", "The joined cell has rearranged, moving an atom of Se in Cu₃VSe₄ by 2.2 Å, and another search could end elsewhere.", "The crystals have begun to react or mix, and the values include that. These atoms have lost at least half of their shortest bonds to their own crystal, and are bonded to the other: 1 Cu of Cu₃VSe₄ (from Se to Si).", "Alone, the slab of Cu₃VSe₄ has rearranged, moving an atom of Cu by 2.8 Å. Its bare levels are that slab's, and the work is measured against it."]}, "run_times": ["structure search with the learned potential PET-MAD and D3 (252 atoms): 840 s on 16 vCPUs (AMD EPYC).", "r²SCAN+rVV10 potentials and edges of a bulk crystal in our DFT code (8 atoms): 6 s on 16 vCPUs (Intel Xeon).", "HSE06 band edges of a bulk crystal in our DFT code (8 atoms): 11 s on 16 vCPUs (Intel Xeon).", "r²SCAN+rVV10 relaxation of a slab in our DFT code, 7 runs (108 to 252 atoms): 132 to 1,804 s each on 16 vCPUs (AMD EPYC).", "r²SCAN+rVV10 single point of a slab in our DFT code, 4 runs (144 to 252 atoms): 311 to 1,418 s each on 60 vCPUs (AMD EPYC, Intel Xeon).", "r²SCAN+rVV10 single point of a slab in our DFT code, 3 runs (108 atoms): 75 to 268 s each on 16 vCPUs (AMD EPYC)."]}